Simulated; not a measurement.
{"formula": "Fr2TeBr4Cl2", "space_group": "I4/mmm", "property": "Bader charges", "method": {"name": "r²SCAN+rVV10, with Bader's analysis of the density", "program": "our DFT code", "known_error": "In our tests on over 100 crystals, our DFT code's and VASP's mean charges of an element differed by 0.01 e in the median, and by about 0.3 e at most, in perchlorates, where our DFT code's match a calculation with all the electrons."}, "notes": ["A Bader charge is not an oxidation state: in a salt it's usually smaller, and in an alloy it also counts how the atoms share the space.", "Our own script averages the atoms' charges, and gives any maximum of the density on a bond between two like atoms of a non-metal or metalloid to those atoms.", "The values leave out spin–orbit coupling.", "The remaining notes are on the crystal's structure and ground state.", "Nearly all the compounds of Fr from which the hull is built are copies of like elements' compounds, so a missing competing phase is likelier than usual.", "The gap of a halide in r²SCAN+rVV10 is typically 25 to 35% too narrow, by our tests."], "structure": {"cell": {"a": 7.633, "c": 10.901}, "sites": [["Fr", "4d", 0, 0.5, 0.25], ["Te", "2a", 0, 0, 0], ["Br", "8h", 0.2518, 0.2518, 0], ["Cl", "4e", 0, 0, 0.2349]], "relaxed_in": "r²SCAN+rVV10", "starting_structure": "a guess, made by putting other elements into another crystal's structure, with its cell estimated from like compounds, by learned potentials and a fit to DFT's volumes"}, "values": {"mean_charges_e": {"Fr": 0.87, "Te": 1.55, "Br": -0.52, "Cl": -0.61}, "mean_basin_volumes_Å3": {"Fr": 41.5, "Te": 18.5, "Br": 37.4, "Cl": 32.9}}, "ground_state": {"method": "r²SCAN+rVV10", "program": "our DFT code", "energy_above_hull_meV_per_atom": 3, "magnetic_order": "none"}, "run_times": {"this_property": ["Our DFT code, r²SCAN+rVV10 single point with Bader charges (9 atoms, 5×5×5 k-mesh): 51 s on 4 vCPUs (Intel Xeon)."]}}